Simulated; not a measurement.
{"series": "Selective deposition: Hf(OiPr)₄ [tetraisopropoxohafnium] on a layer of each inhibitor on amorphous HfO₂ with 6.7 OH per nm²", "what_changes": "the inhibitor", "about": "These values are gathered from the members' own records, and the series may have further members that aren't given here. A pair of members is compared in the methods that have both. The methods disagree on it if two put it in opposite orders, each by more than any stated margin, and it's otherwise too close to tell if one is within that margin. Signs are counted likewise. A percentage is null where the mean size is within the margin. Agreement between methods doesn't show that they're right.", "quantities": [{"quantity": "the whole precursor's adsorption energy on the full layer, in eV", "methods_and_checks": ["Plane-wave PAW DFT on slabs in the DFT code. Learned potentials proposed the structures, r²SCAN+rVV10 converged them, and any other method is a single point on those. Energies have no zero-point terms. Each member has the fastest of its searched reactions, by transition-state theory at 250 °C and 10 Pa, so the sort can change along the series. A product can fall back until its by-product leaves, or until a further step uses it up, which is assumed to take a second. An H atom that splits off an arriving molecule on a metal is assumed not to return. The layer is one packing in a small periodic cell, on an ideal slab, and a missing molecule repeats in every cell. A real layer has a range of gaps, and boundaries and dirt, and can spread aside to make room. A co-reactant can also change it, as by hydrolysing a silane's remaining ligands. So these numbers don't say whether a real film grows. No barrier in a layer has been checked against a measurement. Forty cases on layers were searched again, from another seed and with twice the effort. In r²SCAN+rVV10, 76 bound states moved by 0.06 eV on average (5% of the binding), and three were lower by 0.2 to 0.9 eV. 126 reactions' tops moved by 0.15 eV (13% of their mean distance from the gas's level): 12 were lower by 0.2 to 1.3 eV, and 14 higher by 0.2 to 1.0. So the fastest rate at 250 °C moved over a hundredfold on 17 of 75 faces. Both searches share their potentials and their rules for sites, and can miss the same path. These are calculated steps on ideal slabs, and no forecast of whether or where a film grows, even where the methods agree. A rule that we built on such steps called 22 of 50 published cases of selective deposition rightly (44%), where always saying “no selectivity” gets 25."], "members": [{"member": "AcOH [acetic acid]", "r²SCAN+rVV10": -1.06, "rev-vdW-DF2": -0.94, "optB88-vdW": -1.44, "HSE06-D3(BJ)": -1.07, "ωB97M-V": -1.19}, {"member": "Hacac [acetylacetone (enol)]", "r²SCAN+rVV10": -1.0, "rev-vdW-DF2": -0.89, "optB88-vdW": -1.39, "HSE06-D3(BJ)": -1.04, "ωB97M-V": -1.13}, {"member": "SiMe₂(NMe₂)₂ [bis(dimethylamino)dimethylsilane]", "r²SCAN+rVV10": -1.01, "rev-vdW-DF2": -0.88, "optB88-vdW": -1.4, "HSE06-D3(BJ)": -1.15, "ωB97M-V": -1.14}, {"member": "SiMe₃(NMe₂) [(dimethylamino)trimethylsilane]", "r²SCAN+rVV10": -1.06, "rev-vdW-DF2": -0.88, "optB88-vdW": -1.46, "HSE06-D3(BJ)": -1.18, "ωB97M-V": -1.24}, {"member": "aniline", "r²SCAN+rVV10": -1.05, "rev-vdW-DF2": -0.88, "optB88-vdW": -1.39, "HSE06-D3(BJ)": -1.05, "ωB97M-V": -1.22}]}, {"quantity": "the whole precursor's adsorption energy on the layer with one molecule missing, in eV", "methods_and_checks": ["Plane-wave PAW DFT on slabs in the DFT code. Learned potentials proposed the structures, r²SCAN+rVV10 converged them, and any other method is a single point on those. Energies have no zero-point terms. Each member has the fastest of its searched reactions, by transition-state theory at 250 °C and 10 Pa, so the sort can change along the series. A product can fall back until its by-product leaves, or until a further step uses it up, which is assumed to take a second. An H atom that splits off an arriving molecule on a metal is assumed not to return. The layer is one packing in a small periodic cell, on an ideal slab, and a missing molecule repeats in every cell. A real layer has a range of gaps, and boundaries and dirt, and can spread aside to make room. A co-reactant can also change it, as by hydrolysing a silane's remaining ligands. So these numbers don't say whether a real film grows. No barrier in a layer has been checked against a measurement. Forty cases on layers were searched again, from another seed and with twice the effort. In r²SCAN+rVV10, 76 bound states moved by 0.06 eV on average (5% of the binding), and three were lower by 0.2 to 0.9 eV. 126 reactions' tops moved by 0.15 eV (13% of their mean distance from the gas's level): 12 were lower by 0.2 to 1.3 eV, and 14 higher by 0.2 to 1.0. So the fastest rate at 250 °C moved over a hundredfold on 17 of 75 faces. Both searches share their potentials and their rules for sites, and can miss the same path. These are calculated steps on ideal slabs, and no forecast of whether or where a film grows, even where the methods agree. A rule that we built on such steps called 22 of 50 published cases of selective deposition rightly (44%), where always saying “no selectivity” gets 25."], "members": [{"member": "AcOH [acetic acid]", "note": "The full layer's own pose binds less well without the missing molecule.", "r²SCAN+rVV10": -0.87, "rev-vdW-DF2": -0.78, "optB88-vdW": -1.24, "HSE06-D3(BJ)": -0.93, "ωB97M-V": -0.97}, {"member": "Hacac [acetylacetone (enol)]", "note": "It binds more strongly beyond a barrier to its entry.", "r²SCAN+rVV10": -1.13, "rev-vdW-DF2": -0.81, "optB88-vdW": -1.43, "HSE06-D3(BJ)": -1.14, "ωB97M-V": -1.29}, {"member": "SiMe₂(NMe₂)₂ [bis(dimethylamino)dimethylsilane]", "r²SCAN+rVV10": -1.83, "rev-vdW-DF2": -1.49, "optB88-vdW": -2.12, "HSE06-D3(BJ)": -1.98, "ωB97M-V": -1.9}, {"member": "SiMe₃(NMe₂) [(dimethylamino)trimethylsilane]", "r²SCAN+rVV10": -1.24, "rev-vdW-DF2": -1.05, "optB88-vdW": -1.59, "HSE06-D3(BJ)": -1.42, "ωB97M-V": -1.38}, {"member": "aniline", "r²SCAN+rVV10": -1.09, "rev-vdW-DF2": -0.93, "optB88-vdW": -1.41, "HSE06-D3(BJ)": -1.15, "ωB97M-V": -1.27}]}, {"quantity": "the energy of the fastest reaction's top on the layer with one molecule missing, from the reactants, in eV"}, {"quantity": "the energy of the fastest reaction's top on the full layer, from the reactants, in eV"}]}